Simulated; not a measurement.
{"series": "Selective deposition: W(CO)₆ [hexacarbonyltungsten] on a layer of BuSH [butanethiol] on each surface", "what_changes": "the surface", "about": "These values are gathered from the members' own records, and the series may have further members that aren't given here. A pair of members is compared in the methods that have both. The methods disagree on it if two put it in opposite orders, each by more than any stated margin, and it's otherwise too close to tell if one is within that margin. Signs are counted likewise. A percentage is null where the mean size is within the margin. Agreement between methods doesn't show that they're right.", "quantities": [{"quantity": "the whole precursor's adsorption energy on the full layer, in eV", "methods_and_checks": ["Plane-wave PAW DFT on slabs in the DFT code. Learned potentials proposed the structures, r²SCAN+rVV10 converged them, and any other method is a single point on those. Energies have no zero-point terms. Each member has the fastest of its searched reactions, by transition-state theory at 250 °C and 10 Pa, so the sort can change along the series. A product can fall back until its by-product leaves, or until a further step uses it up, which is assumed to take a second. An H atom that splits off an arriving molecule on a metal is assumed not to return. The layer is one packing in a small periodic cell, on an ideal slab, and a missing molecule repeats in every cell. A real layer has a range of gaps, and boundaries and dirt, and can spread aside to make room. A co-reactant can also change it, as by hydrolysing a silane's remaining ligands. So these numbers don't say whether a real film grows. No barrier in a layer has been checked against a measurement. Forty cases on layers were searched again, from another seed and with twice the effort. In r²SCAN+rVV10, 76 bound states moved by 0.06 eV on average (5% of the binding), and three were lower by 0.2 to 0.9 eV. 126 reactions' tops moved by 0.15 eV (13% of their mean distance from the gas's level): 12 were lower by 0.2 to 1.3 eV, and 14 higher by 0.2 to 1.0. So the fastest rate at 250 °C moved over a hundredfold on 17 of 75 faces. Both searches share their potentials and their rules for sites, and can miss the same path. These are calculated steps on ideal slabs, and no forecast of whether or where a film grows, even where the methods agree. A rule that we built on such steps called 22 of 50 published cases of selective deposition rightly (44%), where always saying “no selectivity” gets 25."], "members": [{"member": "bare W(110)", "r²SCAN+rVV10": -0.33, "rev-vdW-DF2": -0.28, "optB88-vdW": -0.44}]}, {"quantity": "the energy of the fastest reaction's top on the full layer, from the reactants, in eV", "methods_and_checks": ["Plane-wave PAW DFT on slabs in the DFT code. Learned potentials proposed the structures, r²SCAN+rVV10 converged them, and any other method is a single point on those. Energies have no zero-point terms. Each member has the fastest of its searched reactions, by transition-state theory at 250 °C and 10 Pa, so the sort can change along the series. A product can fall back until its by-product leaves, or until a further step uses it up, which is assumed to take a second. An H atom that splits off an arriving molecule on a metal is assumed not to return. The layer is one packing in a small periodic cell, on an ideal slab, and a missing molecule repeats in every cell. A real layer has a range of gaps, and boundaries and dirt, and can spread aside to make room. A co-reactant can also change it, as by hydrolysing a silane's remaining ligands. So these numbers don't say whether a real film grows. No barrier in a layer has been checked against a measurement. Forty cases on layers were searched again, from another seed and with twice the effort. In r²SCAN+rVV10, 76 bound states moved by 0.06 eV on average (5% of the binding), and three were lower by 0.2 to 0.9 eV. 126 reactions' tops moved by 0.15 eV (13% of their mean distance from the gas's level): 12 were lower by 0.2 to 1.3 eV, and 14 higher by 0.2 to 1.0. So the fastest rate at 250 °C moved over a hundredfold on 17 of 75 faces. Both searches share their potentials and their rules for sites, and can miss the same path. These are calculated steps on ideal slabs, and no forecast of whether or where a film grows, even where the methods agree. A rule that we built on such steps called 22 of 50 published cases of selective deposition rightly (44%), where always saying “no selectivity” gets 25."], "members": [{"member": "bare W(110)", "note": "[C₄H₉S]* + W(CO)₆ → [C₄H₉S]W(CO)₅* + CO, where the inhibitor's group is in square brackets, and the product has changes beyond this equation (1 more CO parted from the W). Its top is a constrained structure, and no saddle. The path was still rising at its top, so the true one may be higher, unless that rise was only the springs' strain. Somewhere on its path other bonds changed too, or an inhibitor was pushed up.", "r²SCAN+rVV10": 2.54, "rev-vdW-DF2": 3.32, "optB88-vdW": 3.61}]}, {"quantity": "the whole precursor's adsorption energy on the layer with one molecule missing, in eV", "methods_and_checks": ["Plane-wave PAW DFT on slabs in the DFT code. Learned potentials proposed the structures, r²SCAN+rVV10 converged them, and any other method is a single point on those. Energies have no zero-point terms. Each member has the fastest of its searched reactions, by transition-state theory at 250 °C and 10 Pa, so the sort can change along the series. A product can fall back until its by-product leaves, or until a further step uses it up, which is assumed to take a second. An H atom that splits off an arriving molecule on a metal is assumed not to return. The layer is one packing in a small periodic cell, on an ideal slab, and a missing molecule repeats in every cell. A real layer has a range of gaps, and boundaries and dirt, and can spread aside to make room. A co-reactant can also change it, as by hydrolysing a silane's remaining ligands. So these numbers don't say whether a real film grows. No barrier in a layer has been checked against a measurement. Forty cases on layers were searched again, from another seed and with twice the effort. In r²SCAN+rVV10, 76 bound states moved by 0.06 eV on average (5% of the binding), and three were lower by 0.2 to 0.9 eV. 126 reactions' tops moved by 0.15 eV (13% of their mean distance from the gas's level): 12 were lower by 0.2 to 1.3 eV, and 14 higher by 0.2 to 1.0. So the fastest rate at 250 °C moved over a hundredfold on 17 of 75 faces. Both searches share their potentials and their rules for sites, and can miss the same path. These are calculated steps on ideal slabs, and no forecast of whether or where a film grows, even where the methods agree. A rule that we built on such steps called 22 of 50 published cases of selective deposition rightly (44%), where always saying “no selectivity” gets 25."], "members": [{"member": "bare W(110)", "r²SCAN+rVV10": -0.56, "rev-vdW-DF2": -0.46, "optB88-vdW": -0.73}]}, {"quantity": "the energy of the fastest reaction's top on the layer with one molecule missing, from the reactants, in eV", "methods_and_checks": ["Plane-wave PAW DFT on slabs in the DFT code. Learned potentials proposed the structures, r²SCAN+rVV10 converged them, and any other method is a single point on those. Energies have no zero-point terms. Each member has the fastest of its searched reactions, by transition-state theory at 250 °C and 10 Pa, so the sort can change along the series. A product can fall back until its by-product leaves, or until a further step uses it up, which is assumed to take a second. An H atom that splits off an arriving molecule on a metal is assumed not to return. The layer is one packing in a small periodic cell, on an ideal slab, and a missing molecule repeats in every cell. A real layer has a range of gaps, and boundaries and dirt, and can spread aside to make room. A co-reactant can also change it, as by hydrolysing a silane's remaining ligands. So these numbers don't say whether a real film grows. No barrier in a layer has been checked against a measurement. Forty cases on layers were searched again, from another seed and with twice the effort. In r²SCAN+rVV10, 76 bound states moved by 0.06 eV on average (5% of the binding), and three were lower by 0.2 to 0.9 eV. 126 reactions' tops moved by 0.15 eV (13% of their mean distance from the gas's level): 12 were lower by 0.2 to 1.3 eV, and 14 higher by 0.2 to 1.0. So the fastest rate at 250 °C moved over a hundredfold on 17 of 75 faces. Both searches share their potentials and their rules for sites, and can miss the same path. These are calculated steps on ideal slabs, and no forecast of whether or where a film grows, even where the methods agree. A rule that we built on such steps called 22 of 50 published cases of selective deposition rightly (44%), where always saying “no selectivity” gets 25."], "members": [{"member": "bare W(110)", "note": "[C₄H₉S]* + W(CO)₆ → [C₄H₉S]W(CO)₅* + CO, where the inhibitor's group is in square brackets. Its top is a constrained structure, and no saddle.", "r²SCAN+rVV10": 1.33, "rev-vdW-DF2": 1.77, "optB88-vdW": 1.35}]}]}